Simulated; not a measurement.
{"property": "nucleation of a metal on a surface: a small cluster, flat against heaped", "metal": "Pt", "atoms": 4, "substrate": "Pt(111)", "series": ["Pt clusters on Pt(111), by the number of atoms", "Clusters of 4 atoms on Pt(111), by the metal", "Clusters of 4 Pt atoms, by the substrate"], "slab": "The slab was cut from the bulk crystal, and its lowest 32 atoms are held. Its cell has 64 atoms.", "method": "Plane-wave PAW DFT, with a dipole correction, a 3×3 k-mesh and 0.15 eV of Gaussian smearing, from which the energies are extrapolated to none. r²SCAN+rVV10 (cutoff 570 eV) chose the structures. RPBE (420 eV) and PBEsol (420 eV) relaxed those again wherever they give a value, with no wider search. Each of these has its own lattice constant. In the DFT code each final energy had a search for lower electronic states with collinear spins, which doesn't try every magnetic order. There is no spin–orbit, zero-point or thermal term, and no vibrations were calculated. The free atom is in each method's lowest state, which needn't be the real atom's.", "search": "The learned potentials PET-MAD-S v1.6.0 and PET-OMat-S v1.0.0 (with D3) relaxed 240 random, grown and altered starts, and any that split or came within 4.3 Å of its periodic image was dropped. r²SCAN+rVV10 at 450 eV on a 2×2 k-mesh shifted off Γ began to relax 16 of their low structures, and went on with 8, of which 4 had the full settings. A potential also chose some of the relaxations' steps, but every structure here ends on DFT's own forces (at most 0.06 eV/Å, or 0.08 in the other relaxed methods).", "definitions": "A cluster is heaped if an atom sits on top of others, or stands over 1.2 Å above one and clearly further from the slab, so an upright one counts. Any other is called flat, and can be tilted, puckered or even three-dimensional. Either may be a saddle. One under which a bond of the slab has parted counts apart, as reacted. Reactions, alloying and defects weren't searched for. But for their difference, the energies are of the lower of flat and heaped, and a positive binding is a gain.", "known_errors": "This method missed our own marks against measurements. In r²SCAN+rVV10, dimers' binding on metals had a median error of 47% (0.09 eV; always guessing the measured median gives 34%), too strong in 6 of 14, with the right sign in 10 of 11 changes over 0.1 eV. Lone atoms' binding, nearly all on metals, had a median error of 26% (0.53 eV; always guessing the measured median gives 15%), too strong in 21 of 26, with the right sign in 48 of 62 changes over 0.1 eV. Whether the flat cluster of six is the lower gave the observed wetting in 50 of 59 pairs, and wrongly said 'wets' in 9 and 'does not wet' in 0, while guessing that metals alone are wetted gets 50. No nitride, silica or passivated face was among these. A search of twice the effort from another seed, on 25 random pairs of this sort, ended over 0.1 eV lower for 8 of 129 structures and as much higher for 1 (by at most 1.2 eV, or 11% of that one's binding against free atoms). It found 6 forms that the first hadn't, and missed 3. With a denser mesh (and a metal one layer thicker) or a wider sheet, the binding per atom of 12 clusters of four against free atoms moved by at most 0.09 eV (2%). Heaped less flat moved by at most 0.11 eV (10% of its mean size), but for one case whose new search missed the lowest heap, by 2.0 eV.", "doubts": ["Some of these results are doubtful; see the notes after them."], "energies_eV": {"heaped less flat, for the whole cluster (positive if flat is lower)": {"r²SCAN+rVV10": 0.53, "RPBE": 0.25, "PBEsol": 0.41}, "binding per atom, against lone adatoms": {"r²SCAN+rVV10": 0.37, "RPBE": 0.27, "PBEsol": 0.46}, "binding of the last atom, against a lone adatom": {"r²SCAN+rVV10": 0.43, "RPBE": 0.26, "PBEsol": 0.58}, "energy per atom over the bulk metal": {"r²SCAN+rVV10": 0.9, "RPBE": 0.68, "PBEsol": 0.96}, "binding per atom, against free atoms": {"r²SCAN+rVV10": 5.21, "RPBE": 4.15, "PBEsol": 5.45}, "binding against two clusters, of 2 and 2 atoms": {"r²SCAN+rVV10": 0.85, "RPBE": 0.62, "PBEsol": 0.99}}, "agreement_on_the_sign": {"heaped less flat, for the whole cluster (positive if flat is lower)": "all 3 methods agree", "binding per atom, against lone adatoms": "all 3 methods agree"}, "structures_in_r²SCAN+rVV10": {"surface_cell_ang": [[11.1, 0.0], [5.55, 9.62]], "flat": {"shape": "planar", "raised_atoms": 0, "distances_between_neighbours_ang": [2.53, 2.6, 2.64, 2.66], "each_atom's_nearest_in_the_slab_ang": ["Pt 2.65, Pt 2.66, Pt 2.74", "Pt 2.55, Pt 2.60, Pt 2.66", "Pt 2.59, Pt 2.62, Pt 2.69", "Pt 2.60, Pt 2.60, Pt 2.60"], "heights_over_the_clean_slab's_highest_atom_but_H_ang": [2.01, 1.98, 2.02, 1.95], "largest_move_of_a_slab_atom_but_H_ang": 0.18, "bader_charge_e": -0.19, "atoms'_Hirshfeld_moments_muB": [0.0, 0.0, 0.0, 0.0], "moment_of_the_cell_muB": 0.0, "work_function_eV": 5.25, "binding_within_the_cluster_lifted_off_and_frozen_eV": 9.61, "binding_of_that_frozen_cluster_to_the_slab_eV": 11.24, "distance_to_its_periodic_image_ang": 6.0, "atoms_from_its_middle_ang": ["Pt -0.25 -0.57 0.02", "Pt 0.89 -2.83 -0.01", "Pt -1.64 1.62 0.03", "Pt 1.00 1.78 -0.04"], "nearest_slab_atoms_ang": ["Pt -0.42 -3.80 -1.97", "Pt -3.21 1.03 -1.94", "Pt 1.21 -1.30 -2.08", "Pt 2.63 1.06 -1.93", "Pt 1.11 3.57 -1.92", "Pt -0.33 1.07 -2.17", "Pt -1.80 -1.40 -1.96", "Pt 2.52 -3.78 -1.89", "Pt -1.72 3.51 -1.90"]}, "heaped": {"shape": "three-dimensional", "raised_atoms": 1, "distances_between_neighbours_ang": [2.54, 2.55, 2.55, 2.69, 2.69, 2.69], "each_atom's_nearest_in_the_slab_ang": ["Pt 2.59, Pt 2.59, Pt 2.67", "Pt 2.59, Pt 2.59, Pt 2.67", "Pt 4.19", "Pt 2.59, Pt 2.59, Pt 2.67"], "heights_over_the_clean_slab's_highest_atom_but_H_ang": [1.99, 1.99, 4.01, 1.99], "largest_move_of_a_slab_atom_but_H_ang": 0.19, "bader_charge_e": -0.02, "atoms'_Hirshfeld_moments_muB": [0.4, 0.4, 0.3, 0.4], "moment_of_the_cell_muB": 4.8, "work_function_eV": 5.16, "binding_within_the_cluster_lifted_off_and_frozen_eV": 10.88, "binding_of_that_frozen_cluster_to_the_slab_eV": 9.44, "distance_to_its_periodic_image_ang": 8.4, "atoms_from_its_middle_ang": ["Pt 1.35 0.78 -0.50", "Pt 0.00 -1.55 -0.50", "Pt 0.00 0.00 1.51", "Pt -1.35 0.78 -0.50"], "nearest_slab_atoms_ang": ["Pt -1.45 -2.49 -2.43", "Pt -2.88 -0.02 -2.43", "Pt 1.43 2.51 -2.43", "Pt 2.89 -0.01 -2.43", "Pt -1.43 2.51 -2.43", "Pt 1.46 -2.49 -2.43", "Pt 0.00 0.00 -2.68"]}}, "lone_adatom": {"binding_against_the_free_atom_eV": {"r²SCAN+rVV10": 4.84, "RPBE": 3.87, "PBEsol": 4.99}, "in_r²SCAN+rVV10": {"each_atom's_nearest_in_the_slab_ang": ["Pt 2.54, Pt 2.54, Pt 2.54"], "heights_over_the_clean_slab's_highest_atom_but_H_ang": [1.86], "largest_move_of_a_slab_atom_but_H_ang": 0.14, "bader_charge_e": -0.04, "atoms'_Hirshfeld_moments_muB": [0.0], "moment_of_the_cell_muB": 0.0, "work_function_eV": 5.41}}, "free_atom's_unpaired_electrons": {"r²SCAN+rVV10": 2.0, "RPBE": 2.0, "PBEsol": 2.0}, "bulk_metal_cohesive_energy_eV": {"r²SCAN+rVV10": 6.11, "RPBE": 4.83, "PBEsol": 6.41}, "clean_slab_in_r²SCAN+rVV10": {"work_function_eV": 5.83}, "other_runs": "Those of the lone adatom, the clean slab and the other references are in this pair's record of two atoms, and each smaller cluster's in its own.", "notes_on_the_results": {"doubts": ["The program questioned the state or energy of the lone adatom in r²SCAN+rVV10 (unconfirmed_nonmagnetic_state), the flat cluster of 3 in r²SCAN+rVV10 (unconfirmed_nonmagnetic_state), the heaped cluster of 3 in r²SCAN+rVV10 (unconfirmed_state), the flat cluster in r²SCAN+rVV10 (unconfirmed_nonmagnetic_state), the heaped cluster in r²SCAN+rVV10 (unconfirmed_state), the clean slab in r²SCAN+rVV10 (unconfirmed_nonmagnetic_state) and the free atom in PBEsol (fractionally_occupied_shell)."]}, "run_times": ["search for a cluster's structures on the learned potential PET-MAD-S v1.6.0 (68 atoms): 360 s on 8 vCPUs (AMD EPYC).", "search for a cluster's structures on the learned potential PET-OMat-S v1.0.0 (68 atoms): 436 s on 8 vCPUs (AMD EPYC).", "r²SCAN+rVV10 points of a first look at a cluster (first steps chosen on PET-MAD-S v1.6.0, corrected to them), in the DFT code, 10 runs (68 atoms): 84 to 195 s each on 8 vCPUs (AMD EPYC, AMD EPYC 9755, Intel Xeon).", "r²SCAN+rVV10 points of a first look at a cluster (first steps chosen on PET-OMat-S v1.0.0, corrected to them), in the DFT code, 6 runs (68 atoms): 125 to 268 s each on 8 vCPUs (AMD EPYC 9755, Intel Xeon).", "r²SCAN+rVV10 points that relax a cluster (first steps chosen on PET-OMat-S v1.0.0, corrected to them), in the DFT code, 4 runs (68 atoms): 112 to 368 s each on 8 vCPUs (Intel Xeon).", "r²SCAN+rVV10 points that relax a cluster, with the search for lower states (first steps chosen on PET-MAD-S v1.6.0, corrected to them), in the DFT code, 2 runs (68 atoms): 3,256 to 5,892 s each on 16 vCPUs (Intel Xeon, Intel Xeon 6975P-C).", "r²SCAN+rVV10 points that relax a cluster, with the search for lower states (first steps chosen on PET-OMat-S v1.0.0, corrected to them), in the DFT code, 2 runs (68 atoms): 1,938 to 2,034 s each on 16 vCPUs (AMD EPYC, Intel Xeon).", "RPBE points that relax a cluster, with the search for lower states (first steps chosen on PET-MAD-S v1.6.0, corrected to them), in the DFT code, 2 runs (68 atoms): 371 to 699 s each on 16 vCPUs (AMD EPYC 9755, Intel Xeon).", "PBEsol points that relax a cluster, with the search for lower states (first steps chosen on PET-MAD-S v1.6.0, corrected to them), in the DFT code, 2 runs (68 atoms): 395 to 482 s each on 16 vCPUs (AMD EPYC, Intel Xeon).", "r²SCAN+rVV10 single points of a cluster lifted off its slab, with the search for lower states, in the DFT code, 2 runs (4 atoms): 249 to 311 s each on 8 vCPUs (AMD EPYC, AMD EPYC 9755)."]}